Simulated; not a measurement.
{"material": "amorphous Si₆₆La₃₄ oxynitride with 6% N", "family": "silicate, aluminate and oxynitride glasses", "design": {"Al": 0, "Mg": 0, "Sr": 0, "La": 34, "Y": 0, "Sc": 0, "Ta": 0, "Ti": 0, "nitrogen": 6}, "nominal_atomic_percent": {"Si": 23.77, "La": 12.24, "O": 60.15, "N": 3.84}, "method": "One small cell of this glass, which a learned potential quenched from the melt. r²SCAN in the DFT code relaxed the atoms without spin, in a cell whose volume the potential had set, and HSE06 was run on the result. A gap lies between a cell's highest filled and lowest empty levels at Γ, so tail and defect states count. The formation energy is from the elements' crystals and O₂ and N₂ molecules, with no correction. The quench is many orders of magnitude faster than any real melt's, and the glass has no hydrogen or pores, so a deposited film may be denser or lighter. This composition may crystallise, unmix or lose nitrogen when it is really melted.", "check_against_measurements": "None of these values has been checked against measurements.", "atoms_in_the_cell": {"La": 9, "N": 3, "O": 47, "Si": 19}, "shows_crystalline_order": false, "formation_energy_ev_per_atom": -3.078, "r2scan_gap_ev": 3.914, "hse06_gap_ev": 4.948, "relaxation": {"converged": true, "steps": 7, "energy_change_ev": -0.13, "largest_force_left_ev_per_angstrom": 0.036}, "structure_from_the_learned_potential": {"cubic_cell_side_angstrom": 10.446, "positions_angstrom": {"La": [[0.845, 5.957, 7.791], [4.136, 5.881, 5.904], [8.893, 6.021, 4.455], [1.985, 1.004, 2.841], [3.474, 7.988, 1.845], [8.422, 3.411, 7.458], [6.204, 9.8, 9.277], [5.018, 1.225, 6.126], [8.273, 2.233, 1.887]], "N": [[2.063, 1.543, 10.374], [10.35, 10.04, 9.88], [7.59, 6.449, 2.359]], "O": [[6.457, 5.212, 5.372], [7.747, 8.064, 5.983], [4.35, 3.273, 7.043], [0.901, 3.965, 9.06], [2.162, 4.797, 5.904], [6.452, 1.114, 2.671], [6.327, 7.326, 8.047], [2.029, 9.367, 6.255], [6.392, 8.931, 2.091], [4.731, 7.707, 10.129], [0.405, 7.259, 5.598], [4.038, 3.26, 9.736], [6.295, 9.823, 4.616], [2.877, 7.569, 4.423], [4.39, 9.757, 7.39], [0.131, 7.287, 9.506], [7.898, 0.763, 10.188], [0.785, 4.897, 3.563], [5.74, 4.433, 1.677], [8.882, 8.592, 3.125], [2.054, 9.65, 1.135], [8.541, 8.544, 8.45], [9.402, 1.528, 8.075], [8.437, 8.393, 0.51], [1.583, 2.547, 4.471], [1.376, 3.721, 1.289], [7.898, 3.84, 3.696], [0.84, 9.337, 4.014], [3.008, 7.333, 7.475], [8.922, 10.243, 5.106], [8.257, 4.214, 0.863], [3.332, 4.713, 2.84], [10.027, 2.169, 0.092], [6.465, 3.298, 8.609], [4.693, 0.686, 10.268], [8.694, 6.026, 7.348], [5.158, 3.307, 3.992], [6.91, 2.568, 5.772], [1.859, 6.429, 1.591], [6.67, 5.96, 10.24], [3.916, 2.42, 1.741], [4.184, 10.11, 3.059], [10.111, 4.198, 5.77], [9.963, 0.674, 2.797], [4.727, 5.403, 8.497], [6.949, 10.444, 7.005], [2.344, 9.525, 8.938]], "Si": [[5.806, 10.163, 3.057], [5.529, 6.585, 9.316], [7.811, 8.042, 1.976], [1.571, 8.271, 5.102], [3.753, 1.922, 0.125], [6.632, 3.74, 4.682], [4.943, 3.744, 8.472], [1.087, 3.996, 4.974], [4.581, 3.713, 2.506], [9.736, 9.849, 3.747], [2.977, 8.97, 7.55], [7.518, 9.688, 5.719], [1.009, 2.965, 10.298], [1.786, 4.991, 2.251], [9.369, 0.968, 9.563], [7.879, 7.393, 7.491], [7.131, 5.283, 1.219], [1.59, 10.282, 10.147], [9.587, 8.498, 9.762]]}}, "structure_relaxed_by_dft": {"cubic_cell_side_angstrom": 10.446, "positions_angstrom": {"La": [[0.826, 5.961, 7.802], [4.144, 5.901, 5.917], [8.89, 6.02, 4.48], [1.97, 0.993, 2.837], [3.438, 7.936, 1.823], [8.435, 3.352, 7.451], [6.189, 9.813, 9.278], [4.97, 1.248, 6.064], [8.233, 2.22, 1.913]], "N": [[2.056, 1.536, 10.381], [10.347, 10.041, 9.913], [7.543, 6.468, 2.352]], "O": [[6.477, 5.229, 5.398], [7.75, 8.066, 5.996], [4.334, 3.241, 7.062], [0.884, 3.947, 9.072], [2.199, 4.824, 5.886], [6.411, 1.129, 2.758], [6.358, 7.326, 8.058], [2.088, 9.385, 6.199], [6.384, 8.97, 2.069], [4.773, 7.682, 10.127], [0.425, 7.271, 5.613], [4.051, 3.251, 9.745], [6.277, 9.761, 4.618], [2.87, 7.552, 4.376], [4.389, 9.818, 7.424], [0.142, 7.304, 9.524], [7.885, 0.743, 10.227], [0.798, 4.906, 3.566], [5.751, 4.426, 1.665], [8.877, 8.598, 3.098], [2.075, 9.618, 1.109], [8.559, 8.558, 8.443], [9.413, 1.502, 8.113], [8.416, 8.384, 0.49], [1.665, 2.574, 4.471], [1.344, 3.702, 1.307], [7.894, 3.871, 3.712], [0.839, 9.322, 3.987], [3.032, 7.368, 7.456], [8.902, 10.233, 5.078], [8.285, 4.208, 0.908], [3.334, 4.763, 2.752], [10.002, 2.176, 0.123], [6.475, 3.25, 8.617], [4.677, 0.667, 10.312], [8.727, 6.036, 7.34], [5.136, 3.39, 3.996], [6.867, 2.579, 5.75], [1.785, 6.422, 1.555], [6.714, 5.912, 10.218], [3.917, 2.421, 1.755], [4.162, 10.096, 3.108], [10.15, 4.197, 5.777], [9.983, 0.68, 2.805], [4.761, 5.378, 8.493], [6.935, 0.03, 6.979], [2.316, 9.526, 8.902]], "Si": [[5.786, 10.159, 3.071], [5.57, 6.556, 9.31], [7.791, 8.057, 1.958], [1.583, 8.266, 5.081], [3.751, 1.915, 0.144], [6.623, 3.773, 4.686], [4.962, 3.714, 8.473], [1.119, 4.012, 4.976], [4.573, 3.738, 2.492], [9.736, 9.841, 3.733], [2.991, 9.002, 7.525], [7.505, 9.685, 5.711], [0.981, 2.958, 10.313], [1.761, 4.994, 2.23], [9.358, 0.963, 9.605], [7.908, 7.396, 7.498], [7.149, 5.271, 1.221], [1.592, 10.264, 10.136], [9.587, 8.5, 9.765]]}}, "run_times": ["a learned potential's quench at 7 K/ps in LAMMPS, 4 melts to a run, 4 runs (397 to 400 atoms): 3,238 to 4,984 s each on 4 vCPUs (AMD EPYC).", "a learned potential's quench of 6 small cells in LAMMPS (78 atoms): 182 s on 4 vCPUs (AMD EPYC).", "r²SCAN relaxation, 6 runs (78 to 83 atoms): 31 to 148 s each on 16 vCPUs (AMD EPYC, Intel Xeon).", "r²SCAN single point, 6 runs (78 to 83 atoms): 9 to 14 s each on 16 vCPUs (AMD EPYC, Intel Xeon).", "HSE06 single point, 6 runs (78 to 83 atoms): 15 to 27 s each on 16 vCPUs (AMD EPYC, Intel Xeon)."]}